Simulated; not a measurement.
{"formula": "TiNbSn", "space_group": "P6_3/mmc", "property": "Bader charges", "method": {"name": "r²SCAN, with Bader's analysis of the density", "program": "our DFT code", "known_error": "In our tests on over 100 crystals, our DFT code's and VASP's mean charges of an element differed by 0.01 e in the median, and by about 0.3 e at most, in perchlorates, where our DFT code's match a calculation with all the electrons."}, "notes": ["A Bader charge is not an oxidation state: in a salt it's usually smaller, and in an alloy it also counts how the atoms share the space.", "Our own script averages the atoms' charges, and gives any maximum of the density on a bond between two like atoms of a non-metal or metalloid to those atoms.", "Electrons between the atoms, as in an electride, count as an atom's unless the density has a maximum there.", "The values leave out spin–orbit coupling."], "values": {"mean_charges_e": {"Ti": 1.04, "Nb": 0.19, "Sn": -1.22}, "mean_basin_volumes_Å3": {"Ti": 11.8, "Nb": 18.7, "Sn": 24.7}}, "structure": {"cell": {"a": 4.756, "c": 5.635}, "sites": [["Ti", "2c", "1/3", "2/3", 0.25], ["Nb", "2a", 0, 0, 0], ["Sn", "2d", "1/3", "2/3", 0.75]], "relaxed_in": "r²SCAN", "starting_structure": "a guess, made by putting other elements into another crystal's structure, and relaxing or resizing it with learned potentials"}, "ground_state": {"method": "r²SCAN", "program": "our DFT code", "energy_above_hull_meV_per_atom": 14, "magnetic_order": "none"}, "run_times": {"this_property": ["Our DFT code, r²SCAN single point with Bader charges (6 atoms, 1,089 k-points): 11 s on 4 vCPUs (AMD EPYC)."]}}